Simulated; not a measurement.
{"series": "Wet etching by F⁻, with 3 further water molecules: Ge–SiH₃, with SiH₃ or OSiH₃ on the centre", "what_changes": "the number of OSiH₃ groups on the centre", "about": "These values are gathered from the members' own records, and the series may have further members that aren't given here. A pair of members is compared in the methods that have both. The methods disagree on it if two put it in opposite orders, each by more than any stated margin, and it's otherwise too close to tell if one is within that margin. Signs are counted likewise. A percentage is null where the mean size is within the margin. Agreement between methods doesn't show that they're right.", "quantities": [{"quantity": "the free-energy barrier at 25 °C, in kJ/mol, as the largest rise from the separate reactants, their complex or an intermediate", "methods_and_checks": ["Each cluster is a free molecule, whose name gives the bond that breaks after a dash, or as atoms 1 and 2 of its SMILES, and one step's rate isn't a film's etch rate. The functionals' values are def2-TZVPD single points by PySCF 2.15.1, in SMD water unless another continuum is named, on B3LYP-D4's structures, which a learned potential proposed, and with B3LYP-D4's vibrations. Any CCSD(T) is Psi4 1.11's DLPNO, with MP2's correction to the basis limit and ωB97M-V's solvation. The separate reactants are the cluster alone, and the etchant with its waters, each at 1 mol/L but for water, which is pure. Every method's barrier is along the path whose top is the lowest found by ωB97M-V, though it may start from a minimum beside that path, and every method's highest free energy is on that same path, which needn't be the lowest by the other methods. These calculations missed their check against measurements. ωB97M-V's barriers are 13 kJ/mol (17%) off on average for molecules in water, and order 49 of 53 clearly different pairs rightly, but its differences are about as far off as the measured ones are large. Against films' etch rates it's 27 kJ/mol (30%) off for Si, Ge and their compounds, and 44 (54%) too low for metals' oxides. It orders only 24 of 35 clear pairs of films rightly, and wrongly makes nitride faster than silica in dilute HF, and Ge slower than Si in H₂O₂."], "members": [{"member": "Ge(SiH₃)₃–SiH₃", "note": "Direct.", "ωB97M-V": 182.5, "PBE0-D3(BJ)": 190.3, "r²SCAN-D4": 185.3, "LC-ωPBE-D3(BJ)": 199.6, "ωB97M-V in C-PCM": 180.9}, {"member": "Ge(OSiH₃)(SiH₃)₂–SiH₃", "note": "Associative.", "ωB97M-V": 144.8, "PBE0-D3(BJ)": 152.1, "r²SCAN-D4": 144.3, "LC-ωPBE-D3(BJ)": 162.9, "ωB97M-V in C-PCM": 137.0}, {"member": "Ge(OSiH₃)₂(SiH₃)–SiH₃", "note": "Associative. Its record lists a doubt.", "ωB97M-V": 130.3, "PBE0-D3(BJ)": 141.0, "r²SCAN-D4": 132.1, "LC-ωPBE-D3(BJ)": 152.0, "ωB97M-V in C-PCM": 127.8}, {"member": "Ge(OSiH₃)₃–SiH₃", "note": "Associative. Its record lists a doubt.", "ωB97M-V": 159.9, "PBE0-D3(BJ)": 165.4, "r²SCAN-D4": 146.3, "LC-ωPBE-D3(BJ)": 181.5, "ωB97M-V in C-PCM": 150.0}], "agreement": {"margin": 4.0, "all methods": {"on_each_member's_sign": {"agree": 4, "disagree": 0}, "on_each_pair's_order": {"agree": 5, "disagree": 0, "too_close_to_tell": 1}}, "PBE0-D3(BJ) against ωB97M-V": {"on_each_member's_sign": {"agree": 4, "disagree": 0}, "on_each_pair's_order": {"agree": 6, "disagree": 0}, "mean_difference": 7.82, "mean_absolute_difference_as_percent_of_the_mean_size": 5.1, "mean_absolute_difference_in_changes_between_members_as_percent_of_their_mean_size": 9.4}, "r²SCAN-D4 against ωB97M-V": {"on_each_member's_sign": {"agree": 4, "disagree": 0}, "on_each_pair's_order": {"agree": 5, "disagree": 0, "too_close_to_tell": 1}, "mean_difference": -2.38, "mean_absolute_difference_as_percent_of_the_mean_size": 3.0, "mean_absolute_difference_in_changes_between_members_as_percent_of_their_mean_size": 30.0}, "LC-ωPBE-D3(BJ) against ωB97M-V": {"on_each_member's_sign": {"agree": 4, "disagree": 0}, "on_each_pair's_order": {"agree": 6, "disagree": 0}, "mean_difference": 19.6, "mean_absolute_difference_as_percent_of_the_mean_size": 12.7, "mean_absolute_difference_in_changes_between_members_as_percent_of_their_mean_size": 10.1}, "ωB97M-V in C-PCM against ωB97M-V": {"on_each_member's_sign": {"agree": 4, "disagree": 0}, "on_each_pair's_order": {"agree": 6, "disagree": 0}, "mean_difference": -5.45, "mean_absolute_difference_as_percent_of_the_mean_size": 3.5, "mean_absolute_difference_in_changes_between_members_as_percent_of_their_mean_size": 17.6}}}, {"quantity": "the path's highest free energy above the separate reactants at 25 °C, in kJ/mol", "methods_and_checks": ["Each cluster is a free molecule, whose name gives the bond that breaks after a dash, or as atoms 1 and 2 of its SMILES, and one step's rate isn't a film's etch rate. The functionals' values are def2-TZVPD single points by PySCF 2.15.1, in SMD water unless another continuum is named, on B3LYP-D4's structures, which a learned potential proposed, and with B3LYP-D4's vibrations. Any CCSD(T) is Psi4 1.11's DLPNO, with MP2's correction to the basis limit and ωB97M-V's solvation. The separate reactants are the cluster alone, and the etchant with its waters, each at 1 mol/L but for water, which is pure. Every method's barrier is along the path whose top is the lowest found by ωB97M-V, though it may start from a minimum beside that path, and every method's highest free energy is on that same path, which needn't be the lowest by the other methods. These calculations missed their check against measurements. ωB97M-V's barriers are 13 kJ/mol (17%) off on average for molecules in water, and order 49 of 53 clearly different pairs rightly, but its differences are about as far off as the measured ones are large. Against films' etch rates it's 27 kJ/mol (30%) off for Si, Ge and their compounds, and 44 (54%) too low for metals' oxides. It orders only 24 of 35 clear pairs of films rightly, and wrongly makes nitride faster than silica in dilute HF, and Ge slower than Si in H₂O₂."], "members": [{"member": "Ge(SiH₃)₃–SiH₃", "ωB97M-V": 182.5, "PBE0-D3(BJ)": 190.3, "r²SCAN-D4": 185.3, "LC-ωPBE-D3(BJ)": 199.6, "ωB97M-V in C-PCM": 180.9}, {"member": "Ge(OSiH₃)(SiH₃)₂–SiH₃", "ωB97M-V": 144.8, "PBE0-D3(BJ)": 152.1, "r²SCAN-D4": 144.3, "LC-ωPBE-D3(BJ)": 162.9, "ωB97M-V in C-PCM": 137.0}, {"member": "Ge(OSiH₃)₂(SiH₃)–SiH₃", "ωB97M-V": 130.3, "PBE0-D3(BJ)": 141.0, "r²SCAN-D4": 132.1, "LC-ωPBE-D3(BJ)": 152.0, "ωB97M-V in C-PCM": 127.8}, {"member": "Ge(OSiH₃)₃–SiH₃", "ωB97M-V": 159.9, "PBE0-D3(BJ)": 165.4, "r²SCAN-D4": 146.3, "LC-ωPBE-D3(BJ)": 181.5, "ωB97M-V in C-PCM": 150.0}], "agreement": {"margin": 4.0, "all methods": {"on_each_member's_sign": {"agree": 4, "disagree": 0}, "on_each_pair's_order": {"agree": 5, "disagree": 0, "too_close_to_tell": 1}}, "PBE0-D3(BJ) against ωB97M-V": {"on_each_member's_sign": {"agree": 4, "disagree": 0}, "on_each_pair's_order": {"agree": 6, "disagree": 0}, "mean_difference": 7.82, "mean_absolute_difference_as_percent_of_the_mean_size": 5.1, "mean_absolute_difference_in_changes_between_members_as_percent_of_their_mean_size": 9.4}, "r²SCAN-D4 against ωB97M-V": {"on_each_member's_sign": {"agree": 4, "disagree": 0}, "on_each_pair's_order": {"agree": 5, "disagree": 0, "too_close_to_tell": 1}, "mean_difference": -2.38, "mean_absolute_difference_as_percent_of_the_mean_size": 3.0, "mean_absolute_difference_in_changes_between_members_as_percent_of_their_mean_size": 30.0}, "LC-ωPBE-D3(BJ) against ωB97M-V": {"on_each_member's_sign": {"agree": 4, "disagree": 0}, "on_each_pair's_order": {"agree": 6, "disagree": 0}, "mean_difference": 19.6, "mean_absolute_difference_as_percent_of_the_mean_size": 12.7, "mean_absolute_difference_in_changes_between_members_as_percent_of_their_mean_size": 10.1}, "ωB97M-V in C-PCM against ωB97M-V": {"on_each_member's_sign": {"agree": 4, "disagree": 0}, "on_each_pair's_order": {"agree": 6, "disagree": 0}, "mean_difference": -5.45, "mean_absolute_difference_as_percent_of_the_mean_size": 3.5, "mean_absolute_difference_in_changes_between_members_as_percent_of_their_mean_size": 17.6}}}]}